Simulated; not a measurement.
{"what": "One Br atom of 25 eV hits a rearranged form of bare β-Si₃N₄(0001), along the normal, as an ion from a plasma would", "aimed_at": "a point 0.1 Å from the highest Si atom", "series": "Other records change one of the energy, the projectile, the angle, the aim and the surface.", "method": "Born–Oppenheimer dynamics on r²SCAN forces from plane-wave PAW DFT in VASP, at a cutoff of 400 eV, with the PAW files Si_GW, N_GW_new, H_GW and Br_GW, the Γ point, Gaussian smearing of 0.08 eV and no dipole correction. Our script moved the atoms by velocity Verlet, with a varying time step. The slab was relaxed in r²SCAN, to forces of 0.02 eV/Å, and starts at rest, with no thermal or zero-point motion. The Br arrives as a neutral atom with 25 eV far from the surface, and stands for an ion that has been neutralised on its way in. It starts spin-polarised, and the total spin is free to change. The atoms at the slab's back are on weak springs, with friction and a mass of at least 16 daltons, so that they take up the shock as a deep solid would. Atoms over 4.9 Å to the side of the first contact have a weaker friction, which takes up what would have spread sideways, unless the projectile has touched them or they're off their sites. Spin-polarised states are tried as atoms come loose. They're also tried every 70 steps while a bond is broken. From 145 fs on, up to 32 more trials come every four steps while a recoil of B, C, N, O, S, Se, Mo or W that has been torn from its bonds has no moment, or has come back with a high spin (when a lower one is tried), and up to 20 of them every ten steps while a bond is broken and there's no spin. A torn recoil counts as loose. If a trial's state is lower, and the atom or group that gains the moment is loose, that gets the difference back as motion, having been pulled back by too high a state. Otherwise the difference is lost. Whatever comes clear of the slab is taken out of the cell, and its energy is corrected for the rest of its way by calculating it and the slab apart. The run ends 60 fs after the last atom had 1 eV or was on its way out, or at a limit of time or steps. It goes on for up to 510 fs after the hardest collision while a halogen, or a projectile heavier than He, is driven in and most of the energy is potential, since it may then rebound. If a bond has changed, an atom other than H is over 2 Å from its place, or the slab has gained or lost an atom, it's then relaxed with its back held, which is a sudden quench.", "surface": "The slab was cut from the bulk crystal, with five atomic planes. Its lowest layers are held at the bulk's places, and their cut bonds are capped with H. Its top was annealed with the learned potential PET-MAD-S 1.6, and r²SCAN+rVV10 then chose among several forms. This is the cleaved face, whose threefold Si and twofold N atoms have states in the gap. The crystal's own narrow channels run straight through the slab, to its held back. All that, and any count in its name, describes the surface as it was first made. A further search with nothing added, on learned potentials and then in DFT, found a rearranged form, which is the start here. Its energy against the first, in eV a cell, is -1.51 in r²SCAN+rVV10, -1.93 in RPBE and -1.71 in rev-vdW-DF2. Back bonds broken: 3 Si–N. New ones: 9 Si–N. Pairs of tetrahedra that share an edge, which may be unusually reactive: 9, against 0 at first. A real surface needn't have this form. The cell is Si₄₅N₆₀H₁₈, over 150 Å², and 7.5 Å thick. Here only 60 atoms count as its back, and the rest are free.", "known_errors": "This is one trajectory, and no yield or mean. The first collision changes smoothly with the aim and the energy, but what leaves and what damage stays can change wholly with a shift of a few tenths of an Å, as a real surface's vibrations would bring. The surface is undamaged, where one under a plasma is soon disordered. The electrons stay in their ground state, so an ion's neutralisation energy and any heating of the electrons are left out. Along the part of its path that lies no more than 1 Å outside the slab, Lindhard and Scharff's formula puts the projectile's loss to them at 0.5 eV (2% of its energy), which is only a rough guide for so slow an atom, and ignores the slab's gap, which should lessen it. The usual cells' sizes and frictions were tested with the learned potential NEP89 and a ZBL repulsion, on 780 impacts of Ar at 25 to 75 eV on 13 surfaces, against cells of about 800 to 1,500 atoms, which for the amorphous ones were wider but no deeper. The projectile's fate was the same in 97%, and the energy that it kept differed by a mean 0.4% of the impact's. Where either cell lost an atom off its top, both lost as many in about 70%. The counts of broken bonds differed by 28% of their mean. This sort of impact hasn't been checked against measurements.", "depths": "Depths count down from the host's top, which is the highest atom of its own elements in the slab at rest, outside any loose molecule, and are negative above that. Bonds are judged by distance.", "first_atoms_near_the_line_of_flight_in_r²SCAN": [{"atom": "Si", "depth_Å": 0.61, "off_the_line_by_Å": 0.1, "bonded_to": "4 N", "its_shortest_bond_Å": 1.68, "Bader_charge_e": 3.01}, {"atom": "N", "depth_Å": 0.0, "off_the_line_by_Å": 1.66, "bonded_to": "2 Si", "its_shortest_bond_Å": 1.63, "Bader_charge_e": -2.14}, {"atom": "N", "depth_Å": 0.46, "off_the_line_by_Å": 1.78, "bonded_to": "3 Si", "its_shortest_bond_Å": 1.74, "Bader_charge_e": -2.22}, {"atom": "N", "depth_Å": 0.78, "off_the_line_by_Å": 1.71, "bonded_to": "3 Si", "its_shortest_bond_Å": 1.73, "Bader_charge_e": -2.25}], "outcome_in_r²SCAN": "The Br stays, and once relaxed lies 1.1 Å above the host's top, bonded to 1 Si (2.15 Å). Nothing leaves within 286 fs. Once relaxed, atoms of the slab that have moved by over 1 Å: 1 Si and 1 N (the deepest began 0.7 Å beneath the host's top). The furthest move is 2.85 Å. Bonds between its remaining atoms that are broken: 2 Si–N. New ones: 1 Si–N (1.85 Å).", "the_trajectory_in_r²SCAN": {"fs": 286, "steps": 146, "the_projectile's_greatest_depth_Å": 0.24, "its_closest_approaches_Å": {"N": 2.07, "Si": 1.61}, "greatest_kinetic_energy_of_one_of_the_slab's_atoms_eV": {"Si": {"in_the_trajectory": 9.35, "from_a_head-on_collision_of_two_free_atoms": 19.24}, "N": {"in_the_trajectory": 4.52, "from_a_head-on_collision_of_two_free_atoms": 12.69}}, "where_the_energy_is_at_the_end_eV": {"the_motion_of_all_that_left": 0.0, "the_motion_of_all_that_stayed": 6.36, "potential_energy": 5.29, "taken_up_by_friction": 13.28, "lost_by_the_total's_error": 0.07}, "some_steps": {"columns": ["fs", "the projectile's depth, Å", "its kinetic energy, eV", "its nearest atom, Å", "the slab's kinetic energy, eV", "the potential energy, eV"], "rows": [[1.2, -3.31, 25.21, "N 3.70", 0.0, -0.21], [9.2, -2.68, 25.38, "N 3.15", 0.01, -0.39], [17.2, -2.05, 25.54, "N 2.64", 0.06, -0.58], [25.3, -1.43, 23.54, "Si 1.99", 0.23, 1.23], [32.4, -0.95, 11.6, "Si 1.61", 3.81, 9.63], [36.4, -0.77, 4.92, "Si 1.69", 10.58, 9.46], [68.2, -0.21, 1.36, "Si 2.49", 5.99, 17.02], [106.8, 0.24, 0.73, "Si 1.98", 5.91, 15.6], [136.5, -0.08, 2.26, "Si 2.37", 7.37, 11.3], [164.2, -0.57, 2.09, "Si 2.21", 9.62, 7.93], [228.3, -1.71, 0.73, "Si 2.50", 7.37, 7.33], [269.9, -1.94, 0.65, "Si 2.41", 5.67, 6.23]]}}, "the_hardest_collision": {"about": "The step with the greatest force on the projectile, before anything had left. Its potential energy counts from the slab at rest and the projectile far away, and is a single point in each method on r²SCAN's structures.", "fs": 32.4, "depth_Å": -0.95, "nearest_atom": "Si", "distance_Å": 1.61, "r²SCAN_force_eV_per_Å": 42.2, "the_projectile's_kinetic_energy_eV": 11.6, "potential_energy_eV": {"r²SCAN": 9.64, "r²SCAN+rVV10": 9.48, "PBEsol": 9.11, "RPBE": 10.34}, "the_methods'_spread": "1.23 eV, which is 5% of the impact's energy"}, "afterwards": {"about": "The slab was relaxed in r²SCAN to forces of 0.04 eV/Å, which can leave a few tenths of an eV of strain. The lasting energy is that of this slab over the untouched slab's and the free projectile's. The other methods' are single points on r²SCAN's structures.", "lasting_energy_eV (negative is downhill)": {"r²SCAN": -0.53, "r²SCAN+rVV10": -0.61, "PBEsol": -0.21, "RPBE": -0.05}, "methods_on_its_sign": "too near zero to tell", "starting_places_with_no_like_atom_within_1_Å": "1 Si and 1 N", "net_moment_before_and_after_μB": [0.0, 1.0], "the_projectile's_place": "-1.27 -0.15 1.07", "the_furthest_moves_of_over_1_Å": ["N from -1.66 -0.15 0.00 to -4.09 0.70 1.21", "Si from -2.83 0.76 -0.66 to -4.16 1.43 -0.26"]}, "starting_structure": {"about": "36 atoms at and beneath the first contact, relaxed in r²SCAN. All places are in Cartesian Å, with x and y from the aim, and z from the host's top. The line of flight crosses x = y = 0 at z = -0.61.", "cell": [[-6.579, 11.395, 0.0], [-13.158, 0.0, 0.0], [0.0, 0.0, 21.5]], "r²SCAN_gap_on_these_k-points_eV": 3.24, "atoms": ["N -1.66 -0.15 0.00", "N 1.42 1.08 -0.46", "N -2.75 2.45 -0.53", "N 3.83 -1.34 -0.53", "Si -0.09 -0.03 -0.61", "Si -2.83 0.76 -0.66", "Si 3.75 -3.03 -0.66", "N 1.02 -1.37 -0.78", "Si 2.49 -0.23 -0.90", "Si -4.09 3.57 -0.90", "N -0.08 3.37 -1.71", "N -0.08 -4.23 -1.71", "Si 0.83 -2.71 -1.86", "Si 0.83 4.89 -1.86", "N -4.08 0.49 -1.88", "N 2.50 -3.31 -1.88", "N 2.50 4.29 -1.88", "Si -1.80 3.04 -1.93", "Si 4.78 -0.76 -1.93", "Si -1.80 -4.55 -1.93", "Si 0.87 1.90 -1.94", "N 3.69 0.58 -1.99", "N -2.89 -3.22 -1.99", "N -0.31 0.67 -2.19", "N 0.24 -1.99 -3.36", "Si -3.06 -2.25 -3.39", "N 1.83 1.86 -3.40", "Si 3.52 1.55 -3.39", "N -2.30 2.14 -3.40", "N -2.26 -0.73 -3.42", "Si -0.58 -0.43 -3.44", "Si -3.27 0.68 -3.44", "N -0.09 0.39 -4.86", "Si 0.93 1.79 -4.86", "Si 0.56 -2.84 -4.86", "N -0.11 3.16 -4.86"]}, "run_times": ["r²SCAN relaxation in VASP (123 atoms): 603 s on 32 vCPUs (Intel Xeon).", "single points of a free atom or molecule in VASP, in several spin states (r²SCAN) (1 atoms): 69 s on 16 vCPUs (AMD EPYC).", "a leg of a r²SCAN trajectory in VASP, 4 runs (124 atoms): 3,223 to 7,537 s each on 32 vCPUs (AMD EPYC, Intel Xeon).", "r²SCAN relaxation in VASP, after an impact (124 atoms): 3,173 s on 32 vCPUs (Intel Xeon).", "single points in VASP (r²SCAN, r²SCAN+rVV10, PBEsol, RPBE), 3 runs (123 to 124 atoms): 284 to 695 s each on 32 vCPUs (AMD EPYC, Intel Xeon).", "single points of a free atom or molecule in VASP, in several spin states (r²SCAN, r²SCAN+rVV10, PBEsol, RPBE) (1 atoms): 70 s on 16 vCPUs (AMD EPYC).", "r²SCAN single point in VASP, with Bader's charges by critic2 (123 atoms): 191 s on 32 vCPUs (Intel Xeon)."]}